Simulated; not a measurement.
{"material": "P6₃/mmc Ta₂GaC(0001) on P-1 HfZrO₄(001) [baddeleyite (001)]", "family": "metals on semiconductors and insulators", "design": {"substrate": "HfZrO4", "film": "Ta2GaC", "fit": 1}, "method": "One abrupt interface between two stoichiometric slabs in vacuum, at 0 K, with the film strained to the substrate. Indices are on the axes of each space group's standard setting. Each crystal was relaxed beforehand in r²SCAN+rVV10 in VASP. The learned potential PET-MAD ranked its faces and endings, and with D3 chose the arrangement, and but for magnetic metals and some other magnets set the film's thinning and inner displacements and each slab's far face, which DFT holds as they are. r²SCAN+rVV10 in our DFT code (PAW, 480 eV, dipole correction) relaxed up to 6 Å on each side of the interface, and the same atoms of each slab alone, for up to three pairs of endings. The values are those of the pair with the highest work of separation less the cost of its two cuts, which is the potential's less what the bare slabs gain in DFT. Band edges are those of the unstrained bulk crystals in HSE06, plus any spin–orbit shift from r²SCAN in VASP, lined up by the atoms' potentials in each slab's middle, and followed to the interface along any field there.", "check_against_measurements": {"summary": "The barriers were compared with published measurements on 249 pairs, whatever face was measured and with a pair's two barriers related by its measured gap, and were 0.45 eV off for electrons and 0.53 for holes (root mean square), with the largest misses on wide gaps. Their differences between two substrates under one metal beat predicting none, though for electrons only narrowly without the gaps of over 5 eV, but those between two metals on one substrate didn't: they were 0.44 eV off against 0.38, though 70% of those measured at 0.2 eV or more had the right sign. The works were compared with those of 62 pairs, mostly from liquid drops on ceramics or glass and then raised by 28% (the median by which the solid metals' calculated surface energies exceed their liquids' measured surface tensions), and were 0.76 J/m² too high on average, most of all on nitrides, SiC and diamond, and their differences were worse than predicting none (1.04 against 0.54 J/m²). The dipole is unchecked. Where two metals' barriers were calculated to differ by 0.65 eV or more, the measured difference was typically a third of that, so a ranking of metals is the calculation's, and may not hold in real contacts. The 25 electron barriers that were calculated at 0.6 eV or less, with 1.5 eV or more for holes, were 0.5 eV too low on average. About a fifth of the library was added after this comparison: most of its magnets, ordered alloys and semimetals, every crystal of over 24 atoms, and those with Pr, Nd or a noble gas. Eleven electron barriers with those metals, seven of them Cr's, were then 0.77 eV off, or 0.43 without Cr on BN, which was 2.2 eV too low. Three more were stopped unfinished.", "properties": {"electron barrier": {"bar": "missed, with an error in a change of substrate of 0.63 eV, against a bar of 0.40 and 1.31 for predicting no change", "least_change_taken_as_resolved": "0.65 eV"}, "hole barrier": {"bar": "missed, with an error in a change of substrate of 0.80 eV, against a bar of 0.40 and 1.71 for predicting no change", "least_change_taken_as_resolved": "0.8 eV"}}, "failed": {"a barrier's change between two metals on one substrate": "an error of 0.44 eV, against a bar of 0.40 and 0.38 for predicting no change", "work of separation": "an error in a change of 1.04 J/m², against a bar of 0.45 and 0.54 for predicting no change"}}, "known_limit": "Against measurements of liquid metals on crystals with a gap, this method's works of separation did worse than predicting no change. They are those of ideal, clean faces, and can be many times the measured ones, above all on diamond, SiC and nitrides.", "warnings": ["HfZrO₄ is a small ordered cell, which stands for a crystal whose mixed atoms are usually disordered. Its gap and band edges may differ from a random one's by a few tenths of an eV.", "Nothing tests how far the two crystals would react in time, or whether this interface could be grown. Other faces, endings or oxygen contents can give very different values."], "caution": "Some of these results are doubtful; see the notes after them.", "substrate": {"formula": "HfZrO4", "space_group": "P-1", "lattice_lengths_A": [5.118, 5.194, 5.295], "face": "(001)", "cells_in_the_ending": 1, "outer_planes_before_relaxing": "O, ZrO at 0.8 Å, HfO at 1.6 Å, O₂ at 2.5 Å (the cut goes through a plane of O₂, and leaves it partly filled, with O)", "on_the_relaxed_bare_face": "each element's outermost atom lies at a depth of 0.0 Å for O, 0.9 Å for Zr and 1.2 Å for Hf", "hse06_gap_eV": 5.37, "r2scan_rvv10_gap_without_spin_orbit_coupling_eV": 4.29, "spin_orbit_coupling_included": true, "bare_ionisation_energy_eV": 8.3, "bare_electron_affinity_eV": 2.93}, "film": {"formula": "Ta2GaC", "space_group": "P6_3/mmc", "lattice_lengths_A": [3.097, 3.097, 13.534], "face": "(0001)", "cells_in_the_ending": 1, "outer_planes_before_relaxing": "Ta, C at 1.2 Å, Ta at 2.5 Å", "on_the_relaxed_bare_face": "each element's outermost atom lies at a depth of 0.0 Å for Ta, 1.2 Å for C and 4.7 Å for Ga", "note": "The lattice lengths are the unstrained crystal's, and the bare levels the strained film's.", "bare_work_function_eV": 5.14}, "fit": "10 cells of Ta₂GaC(0001) on 3 of HfZrO₄(001), with [1-100] along [010], in 79.7 Å² and 224 atoms; the film is strained by −0.8% and −3.2% in the plane and +1.8% along its normal", "values": {"electron_barrier_eV": 1.14, "hole_barrier_eV": 4.22, "work_of_separation_J_per_m2": 2.68, "shortest_distance_across_A": 1.98, "interface_dipole_eV": 1.07}, "standard_errors": {"work_of_separation_J_per_m2": 0.02, "electron_barrier_eV": 0.02, "hole_barrier_eV": 0.02, "interface_dipole_eV": 0.01, "shortest_distance_across_A": 0.01}, "definitions": {"electron_barrier_eV": "The substrate's conduction edge less the Fermi level.", "hole_barrier_eV": "The Fermi level less the substrate's valence edge.", "work_of_separation_J_per_m2": "The energy to part the interface into two relaxed slabs, with the film still strained.", "shortest_distance_across_A": "The shortest distance between an atom of the substrate and one of the film.", "interface_dipole_eV": "How far joining raises the film's levels against the substrate's, from where a common vacuum level puts them.", "standard_errors": "Rough allowances for tied endings, a field in a slab, charge in r²SCAN's bands or a semimetal's gap on the k-mesh. They aren't statistical, and leave out the method's own error."}, "search": ["the learned potential PET-MAD, with D3's dispersion, relaxed 64 placings of 4 pairs of endings, and has a work of separation of 2.88 J/m² for this one", "HfZrO₄ ends, before relaxing and in one cell of its face, in O, ZrO at 0.8 Å, HfO at 1.6 Å, O₂ at 2.5 Å (the cut goes through a plane of O₂, and leaves it partly filled, with O)", "Ta₂GaC ends, before relaxing and in one cell of its face, in Ta, C at 1.2 Å, Ta at 2.5 Å", "HfZrO₄'s indices are on its ordered cell's axes, and its (001) is the (001) face of its parent baddeleyite"], "other_endings": ["in the same DFT with HfZrO₄ ending in O, HfO at 0.8 Å, ZrO at 1.5 Å, O₂ at 2.5 Å (the cut goes through a plane of O₂, and leaves it partly filled, with O), which ranks 0.02 J/m² behind: electron barrier 1.10 eV, hole barrier 4.27 eV, dipole +1.05 eV and work of separation 2.71 J/m², with a bare ionisation energy of 8.36 eV for HfZrO₄ and Ta–O nearest across (its joined cell's furthest atom, of O, moved 0.90 Å)", "another pair of endings ties with the first, in this ranking or in the potential's alone, so its values could have come first"], "bonding": "shortest distance across 1.98 Å (Ta–O, the film's atom first); contacts within 1.17 times their covalent radii and 0.7 Å of both atoms' shortest: Ta–O 15.0 per nm² at 1.98–2.43 Å, Ta–Zr 2.5 per nm² at 2.91–3.02 Å", "structure": {"cell_A": [[0.012, 5.194, 0.0], [-15.355, 0.0, 0.0], [0.0, 0.0, 48.0]], "symbols": "O O Zr Hf O O O O Hf Zr O O O O Zr Hf O O O O Hf Zr O O O O Zr Hf O O O O Hf Zr O O O O Zr Hf O O O O Hf Zr O O O O Zr Hf O O O O Hf Zr O O O O Zr Hf O O O O Hf Zr O O O O Zr Hf O O O O Hf Zr O O O O Zr Hf O O O O Hf Zr O O O O Zr Hf O O O O Hf Zr O O O O Zr Hf O O O O Hf Zr O O O O Zr Hf O O O O Hf Zr O O O O Zr Hf O O O O Hf Zr O O Ga Ta C Ta Ga Ta C Ta Ga Ta C Ta Ga Ta C Ta Ga Ta C Ta Ga Ta C Ta Ga Ta C Ta Ga Ta C Ta Ga Ta C Ta Ga Ta C Ta Ga Ta C Ta Ga Ta C Ta Ga Ta C Ta Ga Ta C Ta Ga Ta C Ta Ga Ta C Ta Ga Ta C Ta Ga Ta C Ta Ga Ta C Ta Ga Ta C Ta", "substrate_atoms": 144, "positions_from_the_learned_potential_A": [[-7.43, 3.72, 7.13], [-5.13, 1.07, 7.47], [-8.67, 5.01, 8.03], [-6.3, 2.48, 8.31], [-9.88, 3.68, 8.79], [-7.87, 1.36, 9.2], [-7.49, 4.0, 9.7], [-5.55, 1.72, 10.24], [-8.97, 2.86, 10.61], [-6.73, 0.26, 10.99], [-10.17, 4.31, 11.36], [-8.32, 1.36, 11.95], [-7.84, 3.86, 12.26], [-6.02, 0.89, 12.95], [-9.4, 5.0, 13.22], [-7.19, 2.41, 13.65], [-5.46, 3.48, 13.93], [-8.75, 1.3, 14.63], [-8.26, 3.94, 14.85], [-6.43, 1.76, 15.55], [-9.82, 2.83, 15.83], [-7.61, 0.24, 16.26], [-5.87, 4.34, 16.53], [-9.19, 1.37, 17.25], [-8.68, 3.86, 17.46], [-6.88, 0.88, 18.17], [-5.14, 4.99, 18.45], [-8.05, 2.4, 18.88], [-6.32, 3.47, 19.15], [-9.62, 1.28, 19.86], [-9.12, 3.93, 20.07], [-7.29, 1.75, 20.78], [-5.57, 2.82, 21.05], [-8.47, 0.23, 21.48], [-6.73, 4.33, 21.76], [-10.04, 1.34, 22.47], [-9.53, 3.84, 22.72], [-7.68, 0.95, 23.34], [-6.02, 4.98, 23.68], [-8.92, 2.37, 24.09], [-7.29, 3.58, 24.63], [-5.31, 1.28, 25.08], [-9.95, 3.89, 25.32], [-7.97, 1.41, 25.88], [-6.39, 2.68, 26.29], [-9.38, 0.23, 26.63], [-7.58, 3.61, 27.77], [-5.91, 1.07, 27.75], [-2.31, 3.72, 7.13], [-0.01, 1.07, 7.47], [-3.55, 5.01, 8.03], [-1.18, 2.48, 8.31], [-4.76, 3.68, 8.79], [-2.76, 1.36, 9.2], [-2.37, 4.0, 9.7], [-0.43, 1.72, 10.24], [-3.85, 2.86, 10.61], [-1.61, 0.26, 10.99], [-5.05, 4.31, 11.36], [-3.2, 1.36, 11.95], [-2.72, 3.86, 12.26], [-0.9, 0.89, 12.95], [-4.28, 5.0, 13.22], [-2.07, 2.41, 13.65], [-0.34, 3.48, 13.93], [-3.63, 1.3, 14.63], [-3.14, 3.94, 14.85], [-1.31, 1.76, 15.55], [-4.7, 2.83, 15.83], [-2.49, 0.24, 16.26], [-0.75, 4.34, 16.53], [-4.07, 1.37, 17.25], [-3.56, 3.86, 17.46], [-1.76, 0.88, 18.17], [-0.02, 4.99, 18.45], [-2.93, 2.4, 18.88], [-1.21, 3.47, 19.15], [-4.5, 1.28, 19.86], [-4.0, 3.93, 20.07], [-2.18, 1.75, 20.78], [-0.45, 2.82, 21.05], [-3.36, 0.23, 21.48], [-1.62, 4.33, 21.76], [-4.93, 1.35, 22.5], [-4.43, 3.87, 22.74], [-2.59, 0.92, 23.38], [-0.89, 4.99, 23.7], [-3.76, 2.39, 24.09], [-2.08, 3.54, 24.5], [-0.22, 1.24, 25.11], [-4.89, 3.87, 25.37], [-2.94, 1.69, 25.95], [-1.31, 2.79, 26.38], [-4.13, 0.19, 26.62], [-2.47, 4.33, 27.05], [-15.32, 1.06, 27.84], [-12.54, 3.72, 7.13], [-10.25, 1.07, 7.47], [-13.79, 5.01, 8.03], [-11.42, 2.48, 8.31], [-15.0, 3.68, 8.79], [-12.99, 1.36, 9.2], [-12.6, 4.0, 9.7], [-10.67, 1.72, 10.24], [-14.09, 2.86, 10.61], [-11.85, 0.26, 10.99], [-15.29, 4.31, 11.36], [-13.44, 1.36, 11.95], [-12.96, 3.86, 12.26], [-11.14, 0.89, 12.95], [-14.52, 5.0, 13.22], [-12.31, 2.41, 13.65], [-10.58, 3.48, 13.93], [-13.87, 1.3, 14.63], [-13.38, 3.94, 14.85], [-11.55, 1.76, 15.55], [-14.94, 2.83, 15.83], [-12.73, 0.24, 16.26], [-10.99, 4.34, 16.53], [-14.31, 1.37, 17.25], [-13.8, 3.86, 17.46], [-12.0, 0.88, 18.17], [-10.26, 4.99, 18.45], [-13.17, 2.4, 18.88], [-11.44, 3.47, 19.15], [-14.73, 1.28, 19.86], [-14.24, 3.93, 20.07], [-12.41, 1.75, 20.78], [-10.68, 2.82, 21.05], [-13.59, 0.23, 21.48], [-11.85, 4.33, 21.76], [-15.17, 1.35, 22.49], [-14.67, 3.86, 22.74], [-12.85, 0.9, 23.42], [-11.13, 4.97, 23.65], [-14.09, 2.37, 24.09], [-12.4, 3.56, 24.45], [-10.51, 1.29, 24.99], [-15.09, 3.85, 25.4], [-13.29, 1.8, 26.06], [-11.6, 2.8, 26.26], [-14.05, 5.19, 26.58], [-12.05, 4.65, 26.97], [-10.18, 1.92, 27.32], [-13.62, 0.12, 40.87], [-15.14, 4.45, 38.7], [-13.6, 3.59, 37.43], [-13.61, 0.13, 36.15], [-15.14, 4.48, 33.97], [-13.59, 0.14, 31.79], [-13.62, 3.61, 30.49], [-15.16, 4.49, 29.26], [-1.33, 0.12, 40.87], [-2.86, 4.45, 38.7], [-1.32, 3.59, 37.43], [-1.33, 0.13, 36.15], [-2.85, 4.48, 33.97], [-1.36, 0.12, 31.8], [-1.32, 3.57, 30.54], [-2.82, 4.37, 29.13], [-15.14, 2.71, 40.87], [-1.33, 1.85, 38.7], [-15.15, 0.99, 37.43], [-15.14, 2.73, 36.15], [-1.33, 1.88, 33.97], [-15.14, 2.74, 31.82], [-15.12, 1.0, 30.57], [-1.3, 1.82, 29.33], [-4.4, 0.12, 40.87], [-5.93, 4.45, 38.7], [-4.39, 3.59, 37.43], [-4.4, 0.13, 36.15], [-5.93, 4.48, 33.97], [-4.38, 0.11, 31.77], [-4.41, 3.59, 30.46], [-5.94, 4.45, 29.15], [-2.86, 2.71, 40.87], [-4.4, 1.85, 38.7], [-2.86, 0.99, 37.43], [-2.86, 2.73, 36.15], [-4.4, 1.88, 33.97], [-2.88, 2.73, 31.79], [-2.88, 0.96, 30.48], [-4.44, 1.81, 29.27], [-7.47, 0.12, 40.87], [-9.0, 4.45, 38.7], [-7.46, 3.59, 37.43], [-7.47, 0.13, 36.15], [-9.0, 4.48, 33.97], [-7.44, 0.13, 31.82], [-7.41, 3.57, 30.56], [-8.93, 4.44, 29.36], [-5.93, 2.71, 40.87], [-7.47, 1.85, 38.7], [-5.93, 0.99, 37.43], [-5.93, 2.73, 36.15], [-7.47, 1.88, 33.97], [-5.91, 2.72, 31.8], [-5.93, 0.97, 30.52], [-7.43, 1.87, 29.25], [-10.54, 0.12, 40.87], [-12.07, 4.45, 38.7], [-10.53, 3.59, 37.43], [-10.54, 0.13, 36.15], [-12.07, 4.48, 33.97], [-10.58, 0.15, 31.78], [-10.54, 3.62, 30.5], [-12.11, 4.46, 29.09], [-9.0, 2.71, 40.87], [-10.54, 1.85, 38.7], [-9.0, 0.99, 37.43], [-9.0, 2.73, 36.15], [-10.54, 1.88, 33.97], [-9.01, 2.73, 31.81], [-8.97, 1.0, 30.55], [-10.52, 1.85, 29.27], [-12.07, 2.71, 40.87], [-13.61, 1.85, 38.7], [-12.08, 0.99, 37.43], [-12.07, 2.73, 36.15], [-13.61, 1.88, 33.97], [-12.07, 2.76, 31.76], [-12.11, 1.01, 30.47], [-13.67, 1.89, 29.23]], "relaxed_positions_A": [[-7.43, 3.72, 7.13], [-5.13, 1.07, 7.47], [-8.67, 5.01, 8.03], [-6.3, 2.48, 8.31], [-9.88, 3.68, 8.79], [-7.87, 1.36, 9.2], [-7.49, 4.0, 9.7], [-5.55, 1.72, 10.24], [-8.97, 2.86, 10.61], [-6.73, 0.26, 10.99], [-10.17, 4.31, 11.36], [-8.32, 1.36, 11.95], [-7.84, 3.86, 12.26], [-6.02, 0.89, 12.95], [-9.4, 5.0, 13.22], [-7.19, 2.41, 13.65], [-5.46, 3.48, 13.93], [-8.75, 1.3, 14.63], [-8.26, 3.94, 14.85], [-6.43, 1.76, 15.55], [-9.82, 2.83, 15.83], [-7.61, 0.24, 16.26], [-5.87, 4.34, 16.53], [-9.19, 1.37, 17.25], [-8.68, 3.86, 17.46], [-6.88, 0.88, 18.17], [-5.14, 4.99, 18.45], [-8.05, 2.4, 18.88], [-6.32, 3.47, 19.15], [-9.62, 1.28, 19.86], [-9.12, 3.93, 20.07], [-7.29, 1.75, 20.78], [-5.57, 2.82, 21.05], [-8.47, 0.23, 21.48], [-6.73, 4.33, 21.76], [-10.02, 1.36, 22.43], [-9.53, 3.86, 22.71], [-7.66, 0.96, 23.33], [-6.01, 4.99, 23.69], [-8.9, 2.37, 24.1], [-7.29, 3.64, 24.63], [-5.29, 1.27, 25.06], [-9.95, 3.82, 25.36], [-7.96, 1.5, 25.9], [-6.35, 2.7, 26.31], [-9.25, 0.15, 26.6], [-7.54, 3.71, 27.7], [-5.88, 1.08, 27.72], [-2.31, 3.72, 7.13], [-0.01, 1.07, 7.47], [-3.55, 5.01, 8.03], [-1.18, 2.48, 8.31], [-4.76, 3.68, 8.79], [-2.76, 1.36, 9.2], [-2.37, 4.0, 9.7], [-0.43, 1.72, 10.24], [-3.85, 2.86, 10.61], [-1.61, 0.26, 10.99], [-5.05, 4.31, 11.36], [-3.2, 1.36, 11.95], [-2.72, 3.86, 12.26], [-0.9, 0.89, 12.95], [-4.28, 5.0, 13.22], [-2.07, 2.41, 13.65], [-0.34, 3.48, 13.93], [-3.63, 1.3, 14.63], [-3.14, 3.94, 14.85], [-1.31, 1.76, 15.55], [-4.7, 2.83, 15.83], [-2.49, 0.24, 16.26], [-0.75, 4.34, 16.53], [-4.07, 1.37, 17.25], [-3.56, 3.86, 17.46], [-1.76, 0.88, 18.17], [-0.02, 4.99, 18.45], [-2.93, 2.4, 18.88], [-1.21, 3.47, 19.15], [-4.5, 1.28, 19.86], [-4.0, 3.93, 20.07], [-2.18, 1.75, 20.78], [-0.45, 2.82, 21.05], [-3.36, 0.23, 21.48], [-1.62, 4.33, 21.76], [-4.92, 1.37, 22.47], [-4.43, 3.87, 22.72], [-2.58, 0.92, 23.36], [-0.89, 4.98, 23.72], [-3.73, 2.4, 24.1], [-2.09, 3.55, 24.48], [-0.2, 1.23, 25.08], [-4.87, 3.87, 25.35], [-2.92, 1.67, 25.92], [-1.28, 2.73, 26.43], [-4.08, 0.17, 26.63], [-2.45, 4.3, 27.08], [-15.43, 1.11, 27.8], [-12.54, 3.72, 7.13], [-10.25, 1.07, 7.47], [-13.79, 5.01, 8.03], [-11.42, 2.48, 8.31], [-15.0, 3.68, 8.79], [-12.99, 1.36, 9.2], [-12.6, 4.0, 9.7], [-10.67, 1.72, 10.24], [-14.09, 2.86, 10.61], [-11.85, 0.26, 10.99], [-15.29, 4.31, 11.36], [-13.44, 1.36, 11.95], [-12.96, 3.86, 12.26], [-11.14, 0.89, 12.95], [-14.52, 5.0, 13.22], [-12.31, 2.41, 13.65], [-10.58, 3.48, 13.93], [-13.87, 1.3, 14.63], [-13.38, 3.94, 14.85], [-11.55, 1.76, 15.55], [-14.94, 2.83, 15.83], [-12.73, 0.24, 16.26], [-10.99, 4.34, 16.53], [-14.31, 1.37, 17.25], [-13.8, 3.86, 17.46], [-12.0, 0.88, 18.17], [-10.26, 4.99, 18.45], [-13.17, 2.4, 18.88], [-11.44, 3.47, 19.15], [-14.73, 1.28, 19.86], [-14.24, 3.93, 20.07], [-12.41, 1.75, 20.78], [-10.68, 2.82, 21.05], [-13.59, 0.23, 21.48], [-11.85, 4.33, 21.76], [-15.16, 1.36, 22.46], [-14.67, 3.87, 22.72], [-12.84, 0.91, 23.39], [-11.13, 4.97, 23.67], [-14.06, 2.38, 24.11], [-12.39, 3.57, 24.44], [-10.42, 1.24, 24.94], [-15.1, 3.83, 25.41], [-13.25, 1.8, 26.01], [-11.57, 2.81, 26.31], [-14.09, 5.23, 26.58], [-12.17, 4.62, 26.98], [-10.45, 1.54, 27.31], [-13.61, 0.12, 40.87], [-15.13, 4.45, 38.71], [-13.6, 3.59, 37.44], [-13.61, 0.14, 36.15], [-15.13, 4.48, 33.97], [-13.59, 0.13, 31.76], [-13.62, 3.62, 30.48], [-15.2, 4.48, 29.28], [-1.33, 0.12, 40.87], [-2.85, 4.45, 38.71], [-1.32, 3.59, 37.44], [-1.33, 0.14, 36.15], [-2.85, 4.48, 33.97], [-1.34, 0.13, 31.82], [-1.34, 3.58, 30.55], [-2.85, 4.41, 29.21], [-15.14, 2.72, 40.87], [-1.32, 1.85, 38.71], [-15.14, 0.99, 37.44], [-15.14, 2.73, 36.15], [-1.32, 1.88, 33.97], [-15.13, 2.74, 31.81], [-15.14, 1.0, 30.56], [-1.34, 1.83, 29.35], [-4.4, 0.12, 40.87], [-5.92, 4.45, 38.71], [-4.39, 3.59, 37.44], [-4.4, 0.14, 36.15], [-5.92, 4.48, 33.97], [-4.4, 0.12, 31.77], [-4.39, 3.6, 30.47], [-5.95, 4.43, 29.15], [-2.85, 2.72, 40.87], [-4.39, 1.85, 38.71], [-2.86, 0.99, 37.44], [-2.85, 2.73, 36.15], [-4.39, 1.88, 33.97], [-2.87, 2.73, 31.79], [-2.89, 0.97, 30.52], [-4.44, 1.83, 29.24], [-7.47, 0.12, 40.87], [-8.99, 4.45, 38.71], [-7.46, 3.59, 37.44], [-7.47, 0.14, 36.15], [-8.99, 4.48, 33.97], [-7.46, 0.13, 31.8], [-7.41, 3.56, 30.53], [-8.93, 4.4, 29.34], [-5.93, 2.72, 40.87], [-7.46, 1.85, 38.71], [-5.93, 0.99, 37.44], [-5.93, 2.73, 36.15], [-7.46, 1.88, 33.97], [-5.9, 2.73, 31.79], [-5.93, 0.98, 30.5], [-7.43, 1.84, 29.27], [-10.54, 0.12, 40.87], [-12.06, 4.45, 38.71], [-10.53, 3.59, 37.44], [-10.54, 0.14, 36.15], [-12.06, 4.48, 33.97], [-10.56, 0.13, 31.76], [-10.55, 3.59, 30.5], [-12.11, 4.42, 29.09], [-9.0, 2.72, 40.87], [-10.53, 1.85, 38.71], [-9.0, 0.99, 37.44], [-9.0, 2.73, 36.15], [-10.53, 1.88, 33.97], [-9.0, 2.72, 31.81], [-8.98, 0.98, 30.54], [-10.5, 1.86, 29.27], [-12.07, 2.72, 40.87], [-13.6, 1.85, 38.71], [-12.07, 0.99, 37.44], [-12.07, 2.73, 36.15], [-13.6, 1.88, 33.97], [-12.07, 2.73, 31.75], [-12.09, 1.0, 30.41], [-13.72, 1.89, 29.26]], "largest_force_eV_per_A": 0.063}, "notes_on_the_results": {"warnings": ["HfZrO₄'s bare levels, and so the dipole, are those of its partly filled plane, and may be far from a real surface's. So may the line-up, where the crystals hardly bond."]}, "run_times": ["structure search with the learned potential PET-MAD and D3 (224 atoms): 622 s on 16 vCPUs (AMD EPYC).", "r²SCAN+rVV10 potentials and edges of a bulk crystal in our DFT code (12 atoms): 6 s on 16 vCPUs (AMD EPYC).", "HSE06 band edges of a bulk crystal in our DFT code (12 atoms): 9 s on 16 vCPUs (AMD EPYC).", "r²SCAN+rVV10 relaxation of a slab in our DFT code, 5 runs (80 to 224 atoms): 81 to 3,190 s each on 16 vCPUs (AMD EPYC, Intel Xeon).", "r²SCAN+rVV10 single point of a slab in our DFT code, 2 runs (224 atoms): 325 to 385 s each on 60 vCPUs (Intel Xeon).", "r²SCAN+rVV10 single point of a slab in our DFT code, 3 runs (80 to 144 atoms): 66 to 322 s each on 16 vCPUs (AMD EPYC, Intel Xeon)."]}